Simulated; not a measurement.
{"title": "Electromigration barriers: the Al vacancy in Al3V", "crystal": {"formula": "Al3V", "structure": "D022", "space group": "I4/mmm (139)", "r²SCAN conventional cell's edges in Å, and its angles": [3.745, 3.745, 8.241, 90.0, 90.0, 90.0]}, "method": "Plane-wave PAW DFT in our DFT code, in a periodic cell of 108 sites, at the perfect crystal's lattice at 0 K, with no spin–orbit coupling or zero-point energy. The learned potential PET-MAD proposed the starting structures, and gives none of the values. Structures and vibrations are r²SCAN's, without spin, with 0.25 eV of Gaussian smearing and k-points about 0.25 Å⁻¹ apart. Energies are single points on an interpolated mesh that is three times as fine, extrapolated from 0.15 eV of smearing to none, each with a search for lower electronic and magnetic states at 0.40 Å⁻¹. PBEsol and RPBE take those structures, scaled to their own volumes of the crystal. The smooth cutoff's middle is 390 eV in r²SCAN and 360 eV in the others. Each energy is corrected to zero pressure, by r²SCAN's stress and bulk modulus. The vibrations of form 2 were run separately, in 2 minutes on an H100, and aren't among its listed runs.", "lab_check": "This method missed its lab check. The main method differed from the measured values of 12 energies of vacancies' formation and migration by 12% on average; 5 elements' activation energies of self-diffusion by 3% on average; 5 elements' diffusion coefficients at high temperatures by a factor of 6.9 on average (all too low); 7 tracers' activation energies in compounds by 27% on average (5 too high); and 4 tracers' diffusion coefficients in compounds by a factor of 110 on average (all too low). Those are in Al, Co, Cu, Mo, MoSi2, Ni2Si, Ni3Al, NiAl, TiAl and W, and we found no firm value for Ru, Rh or Ir. Only the compounds' tracers were outside our limits. Compounds were taken as exactly stoichiometric, though a slight excess of one element can move their energies by more than these misses.", "our_tests": "In r²SCAN, in five or six crystals of high symmetry, cells of over twice the size moved 24 single defects' formation energies by 2% on average (0.13 eV at most), and 10 vacancies' barriers by 2% (0.08 eV). One of those cells' 9 searches for an interstitial missed its lowest form, by 0.2 eV. Denser k-points moved such energies by under 1% on average, and prefactors by up to threefold. A second search, on another potential, repeated 20 of 20 defects' barriers, and VASP's single points differed on 13 by under 1% on average (0.04 eV at most). A search can still miss a lower form or route. ", "about": "As this defect travels it carries 1 Al atom the other way. A migration barrier is the highest saddle of the lowest route found on which the defect advances without end, over the lowest form that has the same atoms, which needn't lie on that route. How much it carries depends on its number too, so the activation energy adds its formation energy, with atoms taken from or given to the bulk. That is an effective energy at 300 °C, with the chemical potentials that the bulk's single defects set at the exact composition. Rates are from classical harmonic transition-state theory, with the forms in equilibrium with each other, and are poor for barriers under about 0.15 eV. All methods use r²SCAN's vibrations of all the free atoms, in which any mode under 1.0 THz counts as that, but for a saddle's unstable one. Diffusion is that of a walk on the listed hops. A hop with no prefactor of its own takes that of r²SCAN's limiting one, and a form with no vibrations of its own takes the entropy of r²SCAN's lowest. The walk's count of parallel paths can be threefold off. The temperatures stand for a working chip, an accelerated test and the hottest step in making its wiring, at zero pressure. The current's force isn't calculated here. Lengths are in Å, volumes in Å³, charges in e and moments in μB. Bader charges are rough, and are left out where the program found their basins unstable.", "search": {"about": "The potential tried hops of near atoms of either element into an empty site, and of two in a chain where one alone fell back. The defect had to stay within about 5 Å across, with at most three further misplaced atoms or empty sites. It sought no saddle over 7 eV. r²SCAN screened the likely hops by single points, and refined the lowest routes by climbing-image elastic bands.", "on the potential": {"forms": 17, "elastic bands": 13}, "in r²SCAN": {"single points": 6, "relaxations": 2, "elastic bands": 2}}, "effective formation energy of its lowest form, eV": {"r²SCAN": 1.96, "PBEsol": 1.83, "RPBE": 1.63, "spread": "0.33 eV, or 18% of their mean size"}, "supercell": [[0.0, -11.2342, 0.0], [-11.2342, 0.0, 0.0], [5.6171, -5.6171, -12.3617]], "perfect crystal, in r²SCAN": {"Al": {}, "V": {}}, "forms, with energies over each method's lowest": [{"form": 1, "energy, eV": {"r²SCAN": 0.0, "PBEsol": 0.0, "RPBE": 0.0}, "in r²SCAN": {"parts": [{"part": "Al vacancy", "site's multiplicity and symmetry": "2, 4/mmm", "neighbours": {"Al": "8 at 2.71", "V": "4 at 2.72"}, "neighbours in the perfect cell": {"V": "4 at 2.65", "Al": "8 at 2.78"}}], "structure": {"elements, in order": "Al80V27", "positions": [[-1.9009, -11.2343, -6.1025], [-3.7445, -9.3912, -6.1018], [-0.0246, -11.2347, -4.1206], [1.8724, -11.2342, -6.1771], [-0.0008, -9.3651, -6.1751], [-7.465, -11.2339, -4.1205], [-5.5884, -11.2341, -6.1022], [-7.4889, -9.3649, -6.1754], [-5.6102, -9.3687, -0.0321], [-3.7447, -9.3916, -2.139], [-5.6138, -7.4903, -2.0657], [-3.7448, -7.5142, -4.1205], [-1.8755, -7.4903, -6.1752], [-3.7448, -5.6172, -6.1772], [-1.8795, -9.3688, -0.0326], [-0.0006, -9.3647, -2.0657], [-1.8758, -7.4903, -2.0658], [0.0076, -7.4816, -4.1207], [1.8723, -7.4889, -6.1871], [0.0005, -5.617, -6.1872], [-9.3618, -9.3618, -0.0021], [-7.489, -9.3647, -2.0657], [-9.362, -7.4886, -2.0539], [-7.4974, -7.4819, -4.1205], [-5.6139, -7.4902, -6.1754], [-7.49, -5.6172, -6.1872], [-1.8794, -13.0996, -8.2088], [-0.002, -13.1084, -10.3015], [-1.8711, -11.2342, -10.2899], [-5.6171, -5.6169, -0.002], [-3.7448, -5.6169, -2.0642], [-5.6138, -3.7438, -2.0658], [-3.7451, -3.7202, -4.1212], [-1.8757, -3.744, -6.1756], [-3.7448, -13.0772, -6.1022], [1.8725, -13.1065, -8.2392], [3.7467, -13.1085, -10.3014], [1.8723, -11.2341, -10.3015], [-1.8725, -5.6171, -0.0021], [0.0003, -5.6169, -2.054], [-1.8759, -3.7438, -2.066], [0.0078, -3.7523, -4.1206], [1.8725, -3.7453, -6.1871], [-0.0005, -13.1035, -6.1756], [-5.61, -13.0995, -8.209], [-3.7448, -13.1079, -10.2899], [-5.6184, -11.2341, -10.2899], [-9.3619, -5.6171, 0.0112], [-7.4899, -5.6171, -2.054], [-9.3618, -3.7455, -2.0539], [-7.4972, -3.7524, -4.1208], [-5.6139, -3.7439, -6.1756], [-7.4887, -13.1033, -6.1753], [-1.8793, -9.3688, -8.209], [-0.002, -9.3599, -10.3015], [-1.8704, -7.4914, -10.3014], [-5.6101, -1.8654, -0.0322], [-3.7448, -1.8425, -2.1397], [-5.589, -11.2341, -2.1383], [1.8722, -9.3619, -8.2391], [3.7466, -9.3599, -10.3016], [1.8723, -7.4908, -10.3129], [-1.8794, -1.8654, -0.0321], [-0.0006, -1.8694, -2.0658], [-1.9005, -11.2341, -2.1385], [-5.61, -9.3688, -8.2089], [-3.7447, -9.3605, -10.2899], [-5.6191, -7.4915, -10.3014], [-9.362, -1.8723, -0.002], [-7.489, -1.8694, -2.0656], [-9.3619, -11.2342, -2.064], [-1.8724, -5.6171, -8.2392], [-0.0013, -5.6171, -10.3128], [-1.8705, -14.9769, -10.3015], [1.8724, -5.6171, -8.2523], [3.7459, -5.6171, -10.3129], [1.8724, -14.9776, -10.3129], [-5.6171, -5.6172, -8.2393], [-3.7448, -5.6172, -10.3016], [-5.6191, -14.977, -10.3016], [-3.7446, -11.2342, -8.211], [0.002, -11.2342, -8.2405], [3.7427, -11.2341, -8.2405], [-5.6686, -9.3101, -4.1205], [-3.7446, -7.4874, -8.2404], [-1.8207, -9.3106, -4.1201], [0.0009, -7.4885, -8.2474], [1.8719, -9.3642, -4.1206], [3.7438, -7.4887, -8.2477], [-7.4905, -7.4884, 0.0064], [-5.6149, -5.6171, -4.1206], [-3.7448, -3.7469, -8.2407], [-3.7449, -7.4874, -0.0006], [-1.8748, -5.617, -4.1207], [0.001, -3.7457, -8.2477], [0.0009, -7.4885, 0.0066], [1.8723, -5.617, -4.1205], [3.7438, -3.7457, -8.2476], [-7.4905, -3.7456, 0.0065], [-5.6689, -1.9235, -4.1205], [-3.7448, -3.7467, -0.001], [-1.8209, -1.9242, -4.1209], [0.0009, -3.7457, 0.0064], [1.8726, -1.8701, -4.1204], [-7.4916, 0.0001, -0.0007], [-3.7448, 0.0, -0.0298], [0.0019, -0.0001, -0.0008]]}}}, {"form": 2, "energy, eV": {"r²SCAN": 0.24, "PBEsol": 0.2, "RPBE": 0.24}, "in r²SCAN": {"parts": [{"part": "Al vacancy", "site's multiplicity and symmetry": "4, -4m2"}], "its vibrations' entropy over form 1's, with thermal expansion, in k": 0.7, "its share of these defects at 300 °C": 0.03}}], "hops, with energies likewise": [{"hop": 1, "from form": 2, "to form": 2, "moves": ["Al goes 2.27 Å along about ⟨1-10⟩, from Al's site to Al's site"], "saddle, eV": {"r²SCAN": 0.79, "PBEsol": 0.66, "RPBE": 0.68}, "r²SCAN Vineyard prefactor from form 1, THz": 11.0}, {"hop": 2, "from form": 1, "to form": 2, "moves": ["Al goes 2.64 Å along about ⟨20-1⟩, from Al's site to Al's site"], "saddle, eV": {"r²SCAN": 1.26, "PBEsol": 1.1, "RPBE": 1.08}, "r²SCAN Vineyard prefactor from form 1, THz": 9.3}], "directions": {"in the basal plane": {"the hops in one period of r²SCAN's route, each in some orientation and sense": [1, 1], "limiting hop": {"r²SCAN": 1, "PBEsol": 1, "RPBE": 1}, "migration barrier, eV": {"r²SCAN": 0.79, "PBEsol": 0.66, "RPBE": 0.68, "spread": "0.13 eV, or 19% of their mean size"}, "form 1 isn't on this route, whose barrier from its own lowest form is, in eV": {"r²SCAN": 0.56, "PBEsol": 0.46, "RPBE": 0.44}, "activation energy, with its formation, eV": {"r²SCAN": 2.75, "PBEsol": 2.49, "RPBE": 2.32, "spread": "0.44 eV, or 17% of their mean size"}, "r²SCAN migration volume": -0.1, "rates": {"r²SCAN unstable mode, i THz": 3.8, "r²SCAN Vineyard prefactor from form 1, in the fixed cell, THz": 11.0, "prefactor with thermal expansion, as used, THz": 11.0, "log10 of the passages over one such saddle each way, per second, over the number of defects in the lowest form": {"100 °C": {"r²SCAN": 2.3, "PBEsol": 4.1, "RPBE": 3.8, "spread": 1.8}, "300 °C": {"r²SCAN": 6.1, "PBEsol": 7.2, "RPBE": 7.0, "spread": 1.1}, "400 °C": {"r²SCAN": 7.1, "PBEsol": 8.1, "RPBE": 7.9, "spread": 1.0}}}, "log10 of the defect's own diffusion coefficient at 300 °C, in cm²/s": {"r²SCAN": -8.8, "PBEsol": -7.7, "RPBE": -7.8}, "limiting saddle, in r²SCAN": {"moving atoms": [{"element": "Al", "off the straight line": 0.0, "neighbours": {"V": "2 at 2.54", "Al": "2 at 2.56, 4 at 2.84"}}], "structure": {"elements, in order": "Al80V27", "positions": [[-3.7445, -11.2339, -3.9891], [-2.8084, -10.298, -6.1809], [-0.0557, -11.2348, -4.1448], [1.8548, -11.2284, -6.1799], [-0.0981, -9.4533, -6.2014], [-7.494, -11.2349, -4.1258], [-5.519, -11.1427, -6.1603], [-7.4719, -9.3675, -6.1818], [-5.6199, -9.3581, 0.0122], [-3.7468, -9.3517, -2.0322], [-5.6251, -7.4965, -2.0636], [-3.7453, -7.5452, -4.145], [-1.9637, -7.5875, -6.2014], [-3.739, -5.6346, -6.1799], [-1.8711, -9.3605, 0.012], [0.0004, -9.3598, -2.0509], [-1.8704, -7.4891, -2.051], [-0.0087, -7.4982, -4.1496], [1.8448, -7.5223, -6.1843], [-0.0328, -5.6447, -6.1843], [-9.3619, -9.3617, 0.0], [-7.4962, -9.3637, -2.0581], [-9.3652, -7.4906, -2.0701], [-7.4904, -7.4967, -4.1419], [-5.5106, -7.5959, -6.1809], [-7.4618, -5.6448, -6.1808], [-1.8717, -13.0508, -8.2168], [0.008, -13.0995, -10.2981], [-1.8704, -11.2443, -10.3295], [-5.6143, -5.6208, -0.0122], [-3.747, -5.6287, -2.0705], [-5.6201, -3.7484, -2.0669], [-3.7454, -3.7492, -4.1258], [-1.8781, -3.7272, -6.1818], [-3.6534, -13.0084, -6.1603], [1.8733, -13.0993, -8.2198], [3.7481, -13.1053, -10.2916], [1.8791, -11.2323, -10.3036], [-1.8723, -5.6172, 0.0], [-0.0012, -5.6205, -2.0701], [-1.8743, -3.7515, -2.0581], [-0.0072, -3.7457, -4.1419], [1.8447, -3.717, -6.1809], [-0.1064, -13.0001, -6.1809], [-5.6084, -13.0978, -8.2121], [-3.7467, -13.1069, -10.3107], [-5.6175, -11.2362, -10.3108], [-9.3632, -5.6184, -0.012], [-7.491, -5.6194, -2.0738], [-9.3641, -3.7463, -2.0738], [-7.4895, -3.7447, -4.1481], [-5.5842, -3.7171, -6.1774], [-7.4619, -13.0737, -6.1774], [-1.8727, -9.3621, -8.3727], [0.0156, -9.3632, -10.3234], [-1.8737, -7.4739, -10.3234], [-5.6171, -1.8724, 0.0], [-3.7434, -1.8879, -2.0383], [-5.6327, -11.2329, -2.0383], [1.8769, -9.3611, -8.2359], [3.7563, -9.3596, -10.2913], [1.876, -7.4864, -10.2947], [-1.8687, -1.8751, 0.0122], [-0.0071, -1.8804, -2.0635], [-1.8623, -11.2362, -2.0322], [-5.5614, -9.3612, -8.2169], [-3.7548, -9.3598, -10.3295], [-5.61, -7.4814, -10.2982], [-9.3655, -1.8696, -0.0122], [-7.4931, -1.8754, -2.0669], [-9.3734, -11.2364, -2.0704], [-1.8716, -5.6126, -8.2359], [0.003, -5.6134, -10.2948], [-1.8701, -14.9673, -10.2912], [1.8724, -5.6171, -8.2136], [3.747, -5.6155, -10.2878], [1.8739, -14.9766, -10.2878], [-5.6099, -5.6161, -8.2198], [-3.7428, -5.6103, -10.3036], [-5.6159, -14.9756, -10.2916], [-3.7651, -11.2546, -8.3299], [0.0321, -11.2219, -8.2934], [3.7582, -11.2256, -8.2409], [-5.6493, -9.3741, -4.0682], [-3.7324, -7.4573, -8.2935], [-1.852, -9.3415, -4.0318], [-0.0035, -7.493, -8.2529], [1.8589, -9.3704, -4.1208], [3.7528, -7.4951, -8.2418], [-7.4912, -7.4894, -0.0079], [-5.6115, -5.6252, -4.1199], [-3.7362, -3.7312, -8.2409], [-3.7429, -7.4895, 0.0079], [-1.8809, -5.6306, -4.1208], [-0.0056, -3.7366, -8.2418], [0.0, -7.4894, -0.0001], [1.8662, -5.6232, -4.1287], [3.7509, -3.7386, -8.233], [-7.4884, -3.7437, -0.0213], [-5.6136, -1.8688, -4.1088], [-3.7434, -3.746, 0.0], [-1.8846, -1.9045, -4.0682], [0.0, -3.7465, -0.0079], [1.8643, -1.8667, -4.1199], [-7.4908, 0.0013, 0.0], [-3.7458, -0.0011, 0.0213], [0.0, 0.0018, 0.0079]]}}}, "along c": {"the hops in one period of r²SCAN's route, each in some orientation and sense": [2, 2], "limiting hop": {"r²SCAN": 2, "PBEsol": 2, "RPBE": 2}, "migration barrier, eV": {"r²SCAN": 1.26, "PBEsol": 1.1, "RPBE": 1.08, "spread": "0.18 eV, or 16% of their mean size"}, "activation energy, with its formation, eV": {"r²SCAN": 3.22, "PBEsol": 2.93, "RPBE": 2.71, "spread": "0.51 eV, or 17% of their mean size"}, "r²SCAN migration volume": 2.2, "rates": {"r²SCAN unstable mode, i THz": 4.9, "r²SCAN Vineyard prefactor from form 1, in the fixed cell, THz": 9.3, "prefactor with thermal expansion, as used, THz": 18.0, "log10 of the passages over one such saddle each way, per second, over the number of defects in the lowest form": {"100 °C": {"r²SCAN": -3.7, "PBEsol": -1.6, "RPBE": -1.3, "spread": 2.4}, "300 °C": {"r²SCAN": 2.2, "PBEsol": 3.6, "RPBE": 3.8, "spread": 1.6}, "400 °C": {"r²SCAN": 3.9, "PBEsol": 5.0, "RPBE": 5.2, "spread": 1.3}}}, "log10 of the defect's own diffusion coefficient at 300 °C, in cm²/s": {"r²SCAN": -12.3, "PBEsol": -10.9, "RPBE": -10.7}, "limiting saddle, in r²SCAN": {"moving atoms": [{"element": "Al", "off the straight line": 0.08, "neighbours": {"Al": "2 at 2.45, 1 at 2.83, 1 at 2.99", "V": "2 at 2.50"}}], "structure": {"elements, in order": "Al80V27", "positions": [[-2.89, -11.2342, -5.1296], [-3.7585, -9.2184, -6.2233], [-0.0659, -11.2342, -4.139], [1.8566, -11.2342, -6.174], [-0.1086, -9.4749, -6.1687], [-7.4512, -11.2342, -4.129], [-5.5402, -11.2342, -6.1246], [-7.4761, -9.3794, -6.1754], [-5.6076, -9.3661, -0.0245], [-3.7338, -9.3695, -2.1187], [-5.6164, -7.4907, -2.0644], [-3.7475, -7.4726, -4.1091], [-1.8297, -7.4691, -6.1712], [-3.7371, -5.6171, -6.1852], [-1.8756, -9.3663, -0.021], [0.0012, -9.3668, -2.0511], [-1.8661, -7.4747, -2.0485], [0.0272, -7.4757, -4.1199], [1.84, -7.5437, -6.1845], [0.0321, -5.6171, -6.187], [-9.3537, -9.3649, 0.0002], [-7.4792, -9.3753, -2.0672], [-9.3533, -7.4966, -2.0508], [-7.4979, -7.4957, -4.1215], [-5.6529, -7.4558, -6.1752], [-7.5433, -5.6171, -6.1834], [-1.8722, -13.0439, -8.1846], [0.0018, -13.1016, -10.3002], [-1.8706, -11.2342, -10.2838], [-5.619, -5.6171, 0.0032], [-3.7469, -5.6171, -2.0477], [-5.6164, -3.7435, -2.0644], [-3.7475, -3.7617, -4.1091], [-1.8297, -3.7652, -6.1712], [-3.7585, -13.25, -6.2233], [1.8718, -13.1039, -8.2319], [3.744, -13.1096, -10.3023], [1.8757, -11.2342, -10.3038], [-1.8666, -5.6171, 0.0067], [0.0165, -5.6171, -2.0485], [-1.8662, -3.7595, -2.0486], [0.0272, -3.7585, -4.1199], [1.84, -3.6905, -6.1845], [-0.1086, -12.9935, -6.1687], [-5.6272, -13.1117, -8.2391], [-3.7418, -13.1053, -10.2895], [-5.6152, -11.2342, -10.2916], [-9.354, -5.6171, 0.0122], [-7.4899, -5.6171, -2.0577], [-9.3533, -3.7376, -2.0508], [-7.4979, -3.7385, -4.1215], [-5.6529, -3.7784, -6.1752], [-7.4761, -13.089, -6.1754], [-1.8722, -9.4246, -8.1846], [0.0018, -9.3668, -10.3002], [-1.8636, -7.5013, -10.2948], [-5.6076, -1.8681, -0.0245], [-3.7338, -1.8647, -2.1187], [-5.5668, -11.2342, -2.1321], [1.8718, -9.3645, -8.2319], [3.744, -9.3588, -10.3023], [1.8696, -7.4915, -10.3087], [-1.8756, -1.8679, -0.0211], [0.0012, -1.8674, -2.0511], [-1.905, -11.2342, -2.1054], [-5.6271, -9.3567, -8.2391], [-3.7417, -9.3631, -10.2895], [-5.6171, -7.4875, -10.3056], [-9.3537, -1.8693, 0.0002], [-7.4792, -1.8589, -2.0672], [-9.3626, -11.2342, -2.072], [-1.8608, -5.6171, -8.241], [-0.0031, -5.6171, -10.3138], [-1.8636, -14.9671, -10.2948], [1.8639, -5.6171, -8.2477], [3.7412, -5.6171, -10.3103], [1.8696, -14.9769, -10.3087], [-5.6234, -5.6171, -8.2439], [-3.7342, -5.6171, -10.3026], [-5.6171, -14.9809, -10.3056], [-3.7813, -11.2342, -8.2204], [0.0499, -11.2342, -8.2926], [3.7476, -11.2342, -8.2371], [-5.6178, -9.3283, -4.1325], [-3.7384, -7.482, -8.2486], [-1.8265, -9.2433, -4.0591], [-0.001, -7.495, -8.2493], [1.8692, -9.3757, -4.1133], [3.7362, -7.487, -8.2439], [-7.4874, -7.4914, 0.0006], [-5.6305, -5.6171, -4.1205], [-3.7384, -3.7522, -8.2485], [-3.7422, -7.4864, 0.0005], [-1.8577, -5.6171, -4.1152], [-0.001, -3.7392, -8.2493], [0.0077, -7.4894, 0.0105], [1.88, -5.6171, -4.1171], [3.7362, -3.7472, -8.2439], [-7.4873, -3.7428, 0.0006], [-5.6178, -1.9059, -4.1325], [-3.7422, -3.7479, 0.0005], [-1.8265, -1.9909, -4.0591], [0.0077, -3.7448, 0.0105], [1.8692, -1.8585, -4.1133], [-7.4825, 0.0, -0.0036], [-3.7416, 0.0, -0.0232], [0.0058, 0.0, 0.0081]]}}}}, "for reference, copper's vacancy, calculated alike": {"migration barrier, eV": {"r²SCAN": 0.81, "PBEsol": 0.82, "RPBE": 0.69}, "activation energy, with its formation, eV": {"r²SCAN": 1.96, "PBEsol": 2.07, "RPBE": 1.68}}, "doubts": ["Some of these results are doubtful; see the notes after them."], "notes_on_the_results": {"doubts": ["The search found other magnetic states, lower by up to 0.07 eV in r²SCAN. Their energies are used, but their structures weren't relaxed again. r²SCAN tends to overstate metals' magnetism."]}, "run_times": ["r²SCAN relaxation of the crystal, and its stresses in each functional, in our DFT code (4 atoms): 86 s on 16 vCPUs (AMD EPYC).", "r²SCAN relaxation in our DFT code, 3 runs (107 to 108 atoms): 15 to 36 s each on 16 vCPUs (AMD EPYC).", "r²SCAN single point, with a search for lower electronic states, in our DFT code (108 atoms): 1,029 s on 16 vCPUs (AMD EPYC).", "PBEsol single point, with a search for lower electronic states, in our DFT code (108 atoms): 137 s on 16 vCPUs (AMD EPYC).", "RPBE single point, with a search for lower electronic states, in our DFT code (108 atoms): 148 s on 16 vCPUs (AMD EPYC).", "r²SCAN vibrations in our DFT code, 5 runs (107 to 108 atoms): 14 to 216 s each on one H200.", "search for forms and paths on a learned potential (107 atoms): 247 s on 16 vCPUs (AMD EPYC).", "r²SCAN single points on proposed structures in our DFT code (107 atoms): 143 s on 16 vCPUs (AMD EPYC).", "r²SCAN climbing-image elastic band in our DFT code, 2 runs (107 atoms): 14 to 19 s each on one H200.", "r²SCAN single point, with a search for lower electronic states, in our DFT code, 4 runs (107 atoms): 30 to 35 s each on one H200.", "PBEsol single point, with a search for lower electronic states, in our DFT code, 4 runs (107 atoms): 11 to 13 s each on one H200.", "RPBE single point, with a search for lower electronic states, in our DFT code, 4 runs (107 atoms): 12 to 26 s each on one H200."]}